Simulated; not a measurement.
{"series": "Competing phases: a (hkl) superlattice of perovskite SrTiO₃ and LaAlO₃, with 3 and 1 planes of cations in turn, stress-free", "what_changes": "the layers' plane", "about": "These values are gathered from the members' own records, and the series may have further members that aren't given here. A pair of members is compared in the methods that have both. The methods disagree on it if two put it in opposite orders, each by more than any stated margin, and it's otherwise too close to tell if one is within that margin. Signs are counted likewise. A percentage is null where the mean size is within the margin. Agreement between methods doesn't show that they're right.", "quantities": [{"quantity": "its energy over the compounds into which it could split, in meV per formula unit", "methods_and_checks": ["DFT in VASP at 0 K, in small ordered cells, from structures that the learned potential PET-MAD proposed. Each functional has its own relaxations, but for HSE06, which is on the r²SCAN+rVV10 structures. For such cells it has no check against measurements."], "members": [{"member": "(001)", "r²SCAN+rVV10": 27.9, "PBEsol": 20.2, "LDA": 19.4, "HSE06": 30.0}, {"member": "(110)", "r²SCAN+rVV10": 38.3, "PBEsol": 30.6, "LDA": 28.5, "HSE06": 41.7}, {"member": "(111)", "r²SCAN+rVV10": 23.7, "PBEsol": 19.3, "LDA": 15.1, "HSE06": 33.4}], "agreement": {"margin": 1.5, "all methods": {"on_each_member's_sign": {"agree": 3, "disagree": 0}, "on_each_pair's_order": {"agree": 2, "disagree": 1}}, "PBEsol against r²SCAN+rVV10": {"on_each_member's_sign": {"agree": 3, "disagree": 0}, "on_each_pair's_order": {"agree": 2, "disagree": 0, "too_close_to_tell": 1}, "mean_difference": -6.6, "mean_absolute_difference_as_percent_of_the_mean_size": 22.0, "mean_absolute_difference_in_changes_between_members_as_percent_of_their_mean_size": 22.6}, "LDA against r²SCAN+rVV10": {"on_each_member's_sign": {"agree": 3, "disagree": 0}, "on_each_pair's_order": {"agree": 3, "disagree": 0}, "mean_difference": -8.97, "mean_absolute_difference_as_percent_of_the_mean_size": 29.9, "mean_absolute_difference_in_changes_between_members_as_percent_of_their_mean_size": 8.9}, "HSE06 against r²SCAN+rVV10": {"on_each_member's_sign": {"agree": 3, "disagree": 0}, "on_each_pair's_order": {"agree": 2, "disagree": 1}, "mean_difference": 5.07, "mean_absolute_difference_as_percent_of_the_mean_size": 16.9, "mean_absolute_difference_in_changes_between_members_as_percent_of_their_mean_size": 52.1}}}]}